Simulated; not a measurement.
{"formula": "Ba2Al2S5", "space_group": "C2/c", "property": "band gap", "method": {"name": "HSE06, without phonons or spin–orbit coupling, but for the values that name the coupling", "program": "dft"}, "notes": ["HSE06's band edges were sought on its k-mesh, at points where the ground state's bands lie at or near their edges, and where its own levels pointed to a narrower gap. So a place that symmetry doesn't fix is usually taken from those bands, and is only rough.", "Coordinates of k are in the reciprocal axes of the conventional cell."], "structure": {"cell": {"a": 15.099, "b": 14.774, "c": 8.605, "beta": 106.38}, "sites": [["Ba", "8f", 0.1429, 0.0748, 0.1146], ["Ba", "8f", 0.1512, 0.3659, 0.3857], ["Al", "8f", 0.0725, 0.1988, 0.6222], ["Al", "8f", 0.1069, 0.3775, 0.9125], ["S", "4e", 0, 0.5307, 0.25], ["S", "4e", 0, 0.8989, 0.25], ["S", "8f", 0.0408, 0.2803, 0.0496], ["S", "8f", 0.1315, 0.1233, 0.4579], ["S", "8f", 0.1811, 0.2916, 0.768], ["S", "8f", 0.2135, 0.4559, 0.0902]], "relaxed_in": "r²SCAN+rVV10", "starting_structure": "a guess, made by putting other elements into another crystal's structure, and relaxing or resizing it with learned potentials"}, "values": {"band_gap_eV": 4.25, "gap_type": "indirect", "valence_top_at": "near k = (0, 0, 0.41)", "conduction_bottom_at": "zone-boundary point k = (0, 1, 0)", "least_direct_gap_eV": 4.35, "least_direct_gap_at": "Γ", "band_gap_with_spin_orbit_eV": 4.25}, "ground_state": {"method": "r²SCAN+rVV10", "program": "dft", "energy_above_hull_meV_per_atom": 0, "band_gap_eV": 3.63, "magnetic_order": "none"}, "notes_on_the_results": {"notes": ["Spin–orbit coupling doesn't change the gap in r²SCAN on this structure, and so is taken not to change HSE06's."], "on_the_method": {"known_error": "In our tests on crystals other than halides to which it gave 4 to 6 eV, HSE06 missed 14 measured band gaps by 0.4 eV on average, nearly always too narrow, and 28 edges of absorption by as much, either way."}}, "run_times": {"this_property": ["HSE06 single point with band energies (36 atoms, 9 k-points, bands at 6 k-points): 47 s on 32 vCPUs (AMD EPYC).", "r²SCAN single point (36 atoms, 12 k-points): 26 s on 4 vCPUs (AMD EPYC).", "r²SCAN single point (36 atoms, 48 k-points): 21 s on 16 vCPUs (AMD EPYC).", "r²SCAN single point with band energies, 3 runs (36 atoms, 12 k-points): from 15 s (bands at 15 k-points) to 36 s (bands at 49 k-points) on 16 vCPUs (AMD EPYC), summing to 67 s.", "r²SCAN+SOC single point with band energies (36 atoms, 12 k-points, with a search for the band edges over many further k-points): 51 s on 16 vCPUs (AMD EPYC).", "Together these used 64 vCPU-minutes.", "Of these, the runs added for a study of the band edges with spin–orbit coupling (methods run: r²SCAN, r²SCAN+SOC) used 39 vCPU-minutes.", "A calculation may also rest on runs that weren't added for it."]}}